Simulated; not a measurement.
{"formula": "CaEu2Po3", "space_group": "P-3m1", "property": "magnetic ground state among collinear orders", "method": {"name": "r²SCAN+rVV10", "program": "dft", "known_error": "On compounds whose moments are Eu's in our tests, it told rightly whether a magnet has a net moment or is an antiferromagnet in 40 of 65, gave a net moment to 25 of the 51 antiferromagnets, and gave moments to all 6 that have no magnetic order."}, "notes": ["The moments are spins alone, and a site's is that within a sphere whose radius is about 0.4 of its atom's shortest bond.", "A label such as Po1 counts that element's sites, in the structure's order.", "The values with spin–orbit coupling rest on a further run, with no atom moved and the spins started along c. All the others leave it out.", "The polarisation is averaged over about 0.1 eV.", "Eu's filled 4f levels lie too high, and can add states of one spin at the Fermi level, so the polarisation may be far too large.", "Nearly all the compounds of Po from which the hull is built are copies of like elements' compounds, so a missing competing phase is likelier than usual.", "r²SCAN puts Eu's filled 4f levels too high, which narrows the gap of a compound of divalent Eu or closes it, and its volume can be 5% too small."], "caution": "Some of these results are doubtful; see the notes after them.", "values": {"magnetic_order": "ferromagnetic", "kind_of_order_is_decided_in_this_method": false, "net_moment_μB_per_formula_unit": 14.0, "magnetisation_T": 0.75, "site_moments_μB": {"Eu": 6.93, "Po1": -0.07, "Po2": -0.04}, "spin_polarisation_at_fermi_level_percent": 100, "whole_band_gap_of_the_insulating_spin_eV": 1.77, "with_spin_orbit": {"sizes_of_spin_moments_μB": {"Eu": 6.89}, "net_spin_moment_μB_per_formula_unit": 13.97}, "without_it_on_the_same_k_points": {"sizes_of_spin_moments_μB": {"Eu": 6.92}, "net_spin_moment_μB_per_formula_unit": 14.0}, "list_of_orders": [{"order": "parallel spins", "energy_meV_per_magnetic_atom": 0}, {"order": "spins opposed in none of the Eu–Eu pairs at 4.68 Å, none at 4.74 Å and all at 8.04 Å", "energy_meV_per_magnetic_atom": 0.9}, {"order": "spins opposed in none of the Eu–Eu pairs at 4.68 Å, all at 4.74 Å and all at 8.04 Å", "energy_meV_per_magnetic_atom": 1.5}, {"order": "spins opposed in none of the Eu–Eu pairs at 4.68 Å, all at 4.74 Å and none at 8.04 Å", "energy_meV_per_magnetic_atom": 2.0}]}, "structure": {"cell": {"a": 4.679, "c": 11.468}, "sites": [["Ca", "1a", 0, 0, 0], ["Eu", "2d", "1/3", "2/3", 0.3304], ["Po", "1b", 0, 0, 0.5], ["Po", "2d", "1/3", "2/3", 0.8401]], "relaxed_in": "r²SCAN+rVV10", "starting_structure": "a guess, made by putting other elements into a known structure and scaling its cell"}, "ground_state": {"method": "r²SCAN+rVV10", "program": "dft", "energy_above_hull_meV_per_atom": 4}, "notes_on_the_results": {"notes": ["By their coarse meshes of k-points, the list's energies can be several meV off.", "The magnetic order is undecided, since the lowest states are too close to rank with confidence. One of them has opposed spins and no net moment, and the values are for another.", "This is the lowest state found from nine collinear starts. The list's distances and energies, per Eu, are from rougher runs with fewer k-points, on the structure relaxed from parallel spins. With the full k-points, and relaxed only where that promised a gain, the best other state lies 0.8 meV per Eu higher. The list leaves out further states, from +5.2 up.", "It is a half-metal, with its gap in the minority spin.", "The ground state's bands, in r²SCAN+rVV10, touch or overlap only slightly, and that functional can close a real gap.", "Spin–orbit coupling takes the ground state's density of states at the Fermi level from 0.07 to 0.42 per eV per atom.", "r²SCAN+rVV10 can choose the wrong magnetic order in a metal."]}}